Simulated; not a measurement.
{"series": "Cu clusters on bare NiAl(110)", "what_changes": "the number of atoms", "about": "These values are gathered from the members' own records, and the series may have further members that aren't given here. A pair of members is compared in the methods that have both. The methods disagree on it if two put it in opposite orders, each by more than any stated margin, and it's otherwise too close to tell if one is within that margin. Signs are counted likewise. A percentage is null where the mean size is within the margin. Agreement between methods doesn't show that they're right.", "quantities": [{"quantity": "binding of the last atom, against a lone adatom, in eV", "methods_and_checks": ["Slab DFT in our DFT code, on the lowest flat and heaped clusters that a search with learned potentials and DFT found. Each semilocal method relaxed those, and any hybrid's or VASP's values are single points. A positive binding is a gain. One that breaks or much stretches a bond of the slab counts as reacted, and is used only where no other was found, or where most clusters react. A cluster is heaped if an atom sits on top of others, or stands over 1.2 Å above one and clearly further from the slab, so an upright one counts. Any other is called flat, and can be tilted, puckered or even three-dimensional. Either may be a saddle. This method missed our own marks against measurements. In r²SCAN+rVV10, dimers' binding on metals had a median error of 47% (0.09 eV; always guessing the measured median gives 34%), too strong in 6 of 14, with the right sign in 10 of 11 changes over 0.1 eV. Lone atoms' binding, nearly all on metals, had a median error of 26% (0.53 eV; always guessing the measured median gives 15%), too strong in 21 of 26, with the right sign in 48 of 62 changes over 0.1 eV. Whether the flat cluster of six is the lower gave the observed wetting in 50 of 59 pairs, and wrongly said 'wets' in 9 and 'does not wet' in 0, while guessing that metals alone are wetted gets 50. No nitride, silica or passivated face was among these. The search can miss a form's lowest cluster, and the slab, its mesh or a sheet's cell can be too small. A search of twice the effort from another seed, on 25 random pairs whose surface mostly stays intact, ended over 0.1 eV lower for 8 of 129 structures and as much higher for 1 (by at most 1.2 eV, or 11% of that one's binding against free atoms). It found 6 forms that the first hadn't, and missed 3. With a denser mesh (and a metal one layer thicker) or a wider sheet, the binding per atom of 12 clusters of four against free atoms moved by at most 0.09 eV (2%). Heaped less flat moved by at most 0.11 eV (10% of its mean size), but for one case whose new search missed the lowest heap, by 2.0 eV."], "members": [{"member": "2 atoms", "r²SCAN+rVV10": 0.11, "RPBE": 0.11}, {"member": "3 atoms", "r²SCAN+rVV10": 0.21, "RPBE": 0.16}, {"member": "4 atoms", "r²SCAN+rVV10": 0.29, "RPBE": 0.18}, {"member": "5 atoms", "r²SCAN+rVV10": 0.38, "RPBE": 0.34}, {"member": "6 atoms", "r²SCAN+rVV10": 0.45, "RPBE": 0.28}], "agreement": {"margin": 0.05, "RPBE against r²SCAN+rVV10": {"on_each_member's_sign": {"agree": 5, "disagree": 0}, "on_each_pair's_order": {"agree": 7, "disagree": 1, "too_close_to_tell": 2}, "mean_difference": -0.074, "mean_absolute_difference_as_percent_of_the_mean_size": 25.7, "mean_absolute_difference_in_changes_between_members_as_percent_of_their_mean_size": 48.2}}}, {"quantity": "energy per atom over the bulk metal, in eV", "methods_and_checks": ["Slab DFT in our DFT code, on the lowest flat and heaped clusters that a search with learned potentials and DFT found. Each semilocal method relaxed those, and any hybrid's or VASP's values are single points. A positive binding is a gain. One that breaks or much stretches a bond of the slab counts as reacted, and is used only where no other was found, or where most clusters react. A cluster is heaped if an atom sits on top of others, or stands over 1.2 Å above one and clearly further from the slab, so an upright one counts. Any other is called flat, and can be tilted, puckered or even three-dimensional. Either may be a saddle. This method missed our own marks against measurements. In r²SCAN+rVV10, dimers' binding on metals had a median error of 47% (0.09 eV; always guessing the measured median gives 34%), too strong in 6 of 14, with the right sign in 10 of 11 changes over 0.1 eV. Lone atoms' binding, nearly all on metals, had a median error of 26% (0.53 eV; always guessing the measured median gives 15%), too strong in 21 of 26, with the right sign in 48 of 62 changes over 0.1 eV. Whether the flat cluster of six is the lower gave the observed wetting in 50 of 59 pairs, and wrongly said 'wets' in 9 and 'does not wet' in 0, while guessing that metals alone are wetted gets 50. No nitride, silica or passivated face was among these. The search can miss a form's lowest cluster, and the slab, its mesh or a sheet's cell can be too small. A search of twice the effort from another seed, on 25 random pairs whose surface mostly stays intact, ended over 0.1 eV lower for 8 of 129 structures and as much higher for 1 (by at most 1.2 eV, or 11% of that one's binding against free atoms). It found 6 forms that the first hadn't, and missed 3. With a denser mesh (and a metal one layer thicker) or a wider sheet, the binding per atom of 12 clusters of four against free atoms moved by at most 0.09 eV (2%). Heaped less flat moved by at most 0.11 eV (10% of its mean size), but for one case whose new search missed the lowest heap, by 2.0 eV."], "members": [{"member": "2 atoms", "r²SCAN+rVV10": 0.62, "RPBE": 0.4}, {"member": "3 atoms", "r²SCAN+rVV10": 0.56, "RPBE": 0.36}, {"member": "4 atoms", "r²SCAN+rVV10": 0.52, "RPBE": 0.34}, {"member": "5 atoms", "r²SCAN+rVV10": 0.47, "RPBE": 0.3}, {"member": "6 atoms", "r²SCAN+rVV10": 0.43, "RPBE": 0.28}], "agreement": {"margin": 0.04, "RPBE against r²SCAN+rVV10": {"on_each_member's_sign": {"agree": 5, "disagree": 0}, "on_each_pair's_order": {"agree": 6, "disagree": 0, "too_close_to_tell": 4}, "mean_difference": -0.184, "mean_absolute_difference_as_percent_of_the_mean_size": 35.4, "mean_absolute_difference_in_changes_between_members_as_percent_of_their_mean_size": 36.2}}}, {"quantity": "heaped less flat, for the whole cluster (positive if flat is lower), in eV", "methods_and_checks": ["Slab DFT in our DFT code, on the lowest flat and heaped clusters that a search with learned potentials and DFT found. Each semilocal method relaxed those, and any hybrid's or VASP's values are single points. A positive binding is a gain. One that breaks or much stretches a bond of the slab counts as reacted, and is used only where no other was found, or where most clusters react. A cluster is heaped if an atom sits on top of others, or stands over 1.2 Å above one and clearly further from the slab, so an upright one counts. Any other is called flat, and can be tilted, puckered or even three-dimensional. Either may be a saddle. This method missed our own marks against measurements. In r²SCAN+rVV10, dimers' binding on metals had a median error of 47% (0.09 eV; always guessing the measured median gives 34%), too strong in 6 of 14, with the right sign in 10 of 11 changes over 0.1 eV. Lone atoms' binding, nearly all on metals, had a median error of 26% (0.53 eV; always guessing the measured median gives 15%), too strong in 21 of 26, with the right sign in 48 of 62 changes over 0.1 eV. Whether the flat cluster of six is the lower gave the observed wetting in 50 of 59 pairs, and wrongly said 'wets' in 9 and 'does not wet' in 0, while guessing that metals alone are wetted gets 50. No nitride, silica or passivated face was among these. The search can miss a form's lowest cluster, and the slab, its mesh or a sheet's cell can be too small. A search of twice the effort from another seed, on 25 random pairs whose surface mostly stays intact, ended over 0.1 eV lower for 8 of 129 structures and as much higher for 1 (by at most 1.2 eV, or 11% of that one's binding against free atoms). It found 6 forms that the first hadn't, and missed 3. With a denser mesh (and a metal one layer thicker) or a wider sheet, the binding per atom of 12 clusters of four against free atoms moved by at most 0.09 eV (2%). Heaped less flat moved by at most 0.11 eV (10% of its mean size), but for one case whose new search missed the lowest heap, by 2.0 eV."], "members": [{"member": "3 atoms", "r²SCAN+rVV10": 1.13, "RPBE": 0.7}, {"member": "4 atoms", "r²SCAN+rVV10": 0.64, "RPBE": 0.31}, {"member": "5 atoms", "r²SCAN+rVV10": 0.6, "RPBE": 0.43}, {"member": "6 atoms", "r²SCAN+rVV10": 0.6, "RPBE": 0.38}], "agreement": {"margin": 0.05, "RPBE against r²SCAN+rVV10": {"on_each_member's_sign": {"agree": 4, "disagree": 0}, "on_each_pair's_order": {"agree": 3, "disagree": 0, "too_close_to_tell": 3}, "mean_difference": -0.287, "mean_absolute_difference_as_percent_of_the_mean_size": 38.7, "mean_absolute_difference_in_changes_between_members_as_percent_of_their_mean_size": 54.6}}}]}